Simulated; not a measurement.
{"series": "Adsorption of compounds of Mo on bare monoclinic HfO₂(001), beyond DFT", "what_changes": "the ligands", "about": "These values are gathered from the members' own records, and the series may have further members that aren't given here. A pair of members is compared in the methods that have both. The methods disagree on it if two put it in opposite orders, each by more than any stated margin, and it's otherwise too close to tell if one is within that margin. Signs are counted likewise. A percentage is null where the mean size is within the margin. Agreement between methods doesn't show that they're right.", "quantities": [{"quantity": "adsorption energy, in eV", "methods_and_checks": ["Plane-wave PAW DFT, with one adsorbate in a periodic slab's cell. A learned potential proposed the poses, r²SCAN+rVV10 relaxed the best, and the other functionals took its lowest structure, which they relaxed again on metals and left as it was elsewhere, so another form may be lower in them. Each value is for the lowest structure found in which the adsorbate stays whole, counted from the clean slab and the free adsorbate, and is negative for binding. A member that reacted in every start, or in effect in its lowest structure, is missing. Reactions weren't searched for and no barrier was calculated, so a member with no remark on a lower product may be only metastable too. Members can also differ in their cell, as each one's coverage shows, and unlike surfaces in their slab's thickness and in how fully they're ended. The methods beyond DFT are single points on r²SCAN+rVV10's structures. The RPA takes the whole slab and PBEsol's orbitals, and rSE adds renormalised single excitations. A CCSD(T)-corrected value is RPA+rSE's on the slab, or failing that r²SCAN+rVV10's, plus CCSD(T)'s difference from it on a capped cluster."], "members": [{"member": "MoO2Cl2", "note": "0.9 per nm²; O bonded to the surface's Hf at 2.03 Å, with 1 Mo–Cl bond much stretched, with 1 Hf–O bond of the slab opened; counted from a metastable form of the clean slab; the search also met a lower product of a reaction, at -4.39 eV in r²SCAN+rVV10; in r²SCAN+rVV10 its class is unchecked against measurements; its own record has a doubt; in RPA+rSE its class is unchecked against measurements", "RPA+rSE": -3.95, "RPA": -3.65, "r²SCAN+rVV10": -3.91, "rev-vdW-DF2": -3.29, "RPBE-D3": -2.84, "HSE06-D3": -4.04, "ωB97M-V": -3.91}, {"member": "MoF6", "note": "0.9 per nm²; Mo bonded to the surface's O at 1.79 Å, with 1 Mo–F bond much stretched, with 1 Hf–O bond of the slab opened; counted from a metastable form of the clean slab; the search also met a lower product of a reaction, at -5.73 eV in r²SCAN+rVV10; in r²SCAN+rVV10 its class is unchecked against measurements; its own record has a doubt; in RPA+rSE its class is unchecked against measurements", "RPA+rSE": -2.79, "RPA": -2.89, "r²SCAN+rVV10": -3.1, "rev-vdW-DF2": -2.37, "RPBE-D3": -1.82, "HSE06-D3": -2.93, "ωB97M-V": -3.19}, {"member": "Mo(CO)6", "note": "0.9 per nm²; O bonded to the surface's Hf at 2.08 Å, with 2 Hf–O bonds of the slab opened; counted from a metastable form of the clean slab; in r²SCAN+rVV10 its class is unchecked against measurements; in RPA+rSE its class is unchecked against measurements", "RPA+rSE": -2.09, "RPA": -2.03, "r²SCAN+rVV10": -2.29, "rev-vdW-DF2": -1.71, "RPBE-D3": -1.28, "HSE06-D3": -2.53, "ωB97M-V": -2.15}], "agreement": {"margin": 0.05, "all methods": {"on_each_member's_sign": {"agree": 3, "disagree": 0}, "on_each_pair's_order": {"agree": 3, "disagree": 0}}, "RPA against RPA+rSE": {"on_each_member's_sign": {"agree": 3, "disagree": 0}, "on_each_pair's_order": {"agree": 3, "disagree": 0}, "mean_difference": 0.0867, "mean_absolute_difference_as_percent_of_the_mean_size": 5.2, "mean_absolute_difference_in_changes_between_members_as_percent_of_their_mean_size": 21.5}, "r²SCAN+rVV10 against RPA+rSE": {"on_each_member's_sign": {"agree": 3, "disagree": 0}, "on_each_pair's_order": {"agree": 3, "disagree": 0}, "mean_difference": -0.157, "mean_absolute_difference_as_percent_of_the_mean_size": 6.2, "mean_absolute_difference_in_changes_between_members_as_percent_of_their_mean_size": 18.8}, "rev-vdW-DF2 against RPA+rSE": {"on_each_member's_sign": {"agree": 3, "disagree": 0}, "on_each_pair's_order": {"agree": 3, "disagree": 0}, "mean_difference": 0.487, "mean_absolute_difference_as_percent_of_the_mean_size": 16.5, "mean_absolute_difference_in_changes_between_members_as_percent_of_their_mean_size": 15.1}, "RPBE-D3 against RPA+rSE": {"on_each_member's_sign": {"agree": 3, "disagree": 0}, "on_each_pair's_order": {"agree": 3, "disagree": 0}, "mean_difference": 0.963, "mean_absolute_difference_as_percent_of_the_mean_size": 32.7, "mean_absolute_difference_in_changes_between_members_as_percent_of_their_mean_size": 16.1}, "HSE06-D3 against RPA+rSE": {"on_each_member's_sign": {"agree": 3, "disagree": 0}, "on_each_pair's_order": {"agree": 3, "disagree": 0}, "mean_difference": -0.223, "mean_absolute_difference_as_percent_of_the_mean_size": 7.6, "mean_absolute_difference_in_changes_between_members_as_percent_of_their_mean_size": 18.8}, "ωB97M-V against RPA+rSE": {"on_each_member's_sign": {"agree": 3, "disagree": 0}, "on_each_pair's_order": {"agree": 3, "disagree": 0}, "mean_difference": -0.14, "mean_absolute_difference_as_percent_of_the_mean_size": 5.7, "mean_absolute_difference_in_changes_between_members_as_percent_of_their_mean_size": 23.7}}}]}